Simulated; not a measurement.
{"series": "Thermal ALD on CsCl-type RuSi(110) with Si3H8", "what_changes": "the metal's precursor", "about": "These values are gathered from the members' own records, and the series may have further members that aren't given here. A pair of members is compared in the methods that have both. The methods disagree on it if two put it in opposite orders, each by more than any stated margin, and it's otherwise too close to tell if one is within that margin. Signs are counted likewise. A percentage is null where the mean size is within the margin. Agreement between methods doesn't show that they're right.", "quantities": [{"quantity": "the lowest temperature at which the film grows, limited or not, in K", "methods_and_checks": ["Our own mean-field simulations of thermal ALD on one face of the film, every 25 °C from 50 to 650 °C, with rate constants from plane-wave DFT: rev-vdW-DF2's structures and vibrations, and each functional's single points. Doses are 10 Pa of the precursor for 2 s and 100 Pa of each co-reactant for 10 s. optB88-vdW is close kin to rev-vdW-DF2, and RPBE has no dispersion, which can give a molecule a false barrier to landing. The model has only the film's own surface and buries free carbon only where a quantity says so, so it can miss the decomposition that ends a real window. It assumes that by-products never return, so that an uphill cycle can run, that a dose of Si or B limits itself, and that just one layer of a compound film can react in a cycle, and mixes freely. It also assumes that H and a co-reactant's own species don't crowd the precursor's, though in DFT's layers they do. Many windows rest on that, so a note gives rev-vdW-DF2's value with shared crowding where it differs. Each cycle has its own list of steps, whose choice can change a carbon-bearing precursor's growth hundreds of times, and decide whether there is any. A full layer can jam, since a step's products need their whole size in it, which can give a false lack of growth. Growth can be very sensitive to those sizes: making one residue 7% smaller cut one cycle's a hundredfold, and giving fragments that differ only in H their own sizes, in place of one, moved some onsets by over 200 K, in several functionals alike. Growth counts as the film's where it's near its composition, the precursor doesn't go on depositing with its residues, and no one foreign solid stays favoured, with over one atom a nm² of its foreign elements on the face, through all the doses (in unlimited growth, the precursor's) of the last cycle, or of most of the last ones where they swing. One usually is after some dose, so a real film may be impure. Growth doesn't count as self-limited where a longer dose of the precursor, or of a co-reactant with Al or Zn, was found to raise the deposit steeply, to several layers. All four functionals put every checked deposition from a halide, a carbonyl or RuO4 too far uphill, by about half of its enthalpy's mean size, so a lack of growth, or etching, may be false even where they agree. This model missed our pass mark against published processes (70% of each outcome right, and temperatures within 50 K, better than guessing their median and 75% in order). So did an earlier version, whose cases guided its changes. It ran at its own doses, on flat faces, and is fitted to no case, but wasn't built blind to any. Growth counted, self-limited or not, at any temperature that the paper tried, unless one foreign solid stayed favoured. The figures are rev-vdW-DF2's. Its new cases are too few for a pass. Of 6 processes that grew the metal, it grew it in 3, but all of those are just old cases with one more dose. In 6 that grew an oxide or a nitride, it grew no metal, but nothing else either. For 7 precursors, its temperatures of decomposition were a mean 219 K from the published ones (42% of the absolute temperature; +162 K with its sign), or 120 K (23%; +40 K) if their carbon can become graphite, against 85 K for guessing their median. Many of the published ones are only upper bounds, and one is disputed. On the old cases, which are no test of the changes, it grew the metal in 19 of the 24 that did (RPBE in 4, and rev-vdW-DF2 in 2 if every adsorbate crowds every other), and wrongly in 3 of the 11 that didn't. It was off by 78 K (16%; +58 K) in 18 lowest reported temperatures of growth, against 47 K for guessing, and by 267 K (50%; +255 K) in 8 of decomposition, or 126 K (24%; +37 K) with graphite, against 86 K. Temperatures outside 50 to 650 °C count as those ends, and without graphite 9 of the 15 precursors didn't decompose below 650 °C. Most of the processes that grew the metal burn the ligands of Ru, Rh or Ir, and none confirms the model's growth from a chloride, or of a silicide or an aluminide. The model also missed our pass mark on published processes for Co, Cu, Ni, Pt, W and four nitrides, with no silicide or aluminide among them. They were listed beforehand, but the model was then changed after runs on closely related cycles, and a few weren't calculated. In rev-vdW-DF2 it grew the metal in 13 of 15 that did (7 if every adsorbate crowds every other, and 4 in RPBE), though two of those were only a Cu precursor's own decomposition. The count stayed at 13 until more of nitrogen's steps were added, which made it 14, but that came after these results had been seen, so the gain is no test. It grew the metal in just 2 of 12 more that had been set aside as poorer tests. It grew a conducting nitride in 2 of 10 that did, and only from 450 °C. Of 28 that gave an oxide, another nitride or nothing, it wrongly grew the conductor in 11 (4 with that crowding), and nothing in 14. With O₂ or O₃ as the only co-reactant, all 12 processes of Co, Cu, Ni and W really gave oxides, but it gave the metal in 7. It was off by a mean 122 K (23% of the absolute temperature; +89 K with its sign) in 11 lowest reported temperatures of growth, most of all on the nitrides, against 79 K for guessing their median. In 11 temperatures of decomposition, many only bounds and none on Cu or Ni, it was off by 264 K (51%; +264 K), or 135 K (26%; +84 K) with graphite, against 66 K. Those figures count as 650 °C the 2 that didn't grow below that, and the 7 that didn't decompose (1 with graphite)."], "members": [{"member": "Ru(C6H6)(chd)", "note": "None up to 923 K in rev-vdW-DF2, r²SCAN+rVV10, optB88-vdW and RPBE. Any metal from the precursor by itself grows at this compound face's rates, though it would soon cover the face, so such growth may be false. The precursor's carbon has no sink in the model's main runs, so any that stays shuts the face, and limits the growth by assumption. A lack of deposition by the precursor alone, or a window's upper end, is therefore no sign that it's stable. In the other limit, if its carbon can also become graphite with no barrier, which may be too easy, the precursor alone first goes on depositing at 425 °C in rev-vdW-DF2. Only bare C atoms and chains become graphite, so any other fragments can jam the face, and delay that by over 100 K."}, {"member": "Ru(CO)5", "note": "None up to 923 K in rev-vdW-DF2, r²SCAN+rVV10, optB88-vdW and RPBE. With shared crowding, 373 K. Any metal from the precursor by itself grows at this compound face's rates, though it would soon cover the face, so such growth may be false. The precursor's carbon has no sink in the model's main runs, so any that stays shuts the face, and limits the growth by assumption. A lack of deposition by the precursor alone, or a window's upper end, is therefore no sign that it's stable. In the other limit, if its carbon can also become graphite with no barrier, which may be too easy, the precursor alone first goes on depositing at 100 °C in rev-vdW-DF2. Only bare C atoms and chains become graphite, so any other fragments can jam the face, and delay that by over 100 K."}, {"member": "Ru(EtCp)2", "note": "None up to 923 K in rev-vdW-DF2, r²SCAN+rVV10, optB88-vdW and RPBE. Any metal from the precursor by itself grows at this compound face's rates, though it would soon cover the face, so such growth may be false. The precursor's carbon has no sink in the model's main runs, so any that stays shuts the face, and limits the growth by assumption. A lack of deposition by the precursor alone, or a window's upper end, is therefore no sign that it's stable. In the other limit, if its carbon can also become graphite with no barrier, which may be too easy, the precursor alone first goes on depositing at 400 °C in rev-vdW-DF2. Only bare C atoms and chains become graphite, so any other fragments can jam the face, and delay that by over 100 K."}, {"member": "Ru(Me-amd)2(CO)2", "note": "None up to 923 K in rev-vdW-DF2, r²SCAN+rVV10, optB88-vdW and RPBE. Any metal from the precursor by itself grows at this compound face's rates, though it would soon cover the face, so such growth may be false. The precursor's carbon has no sink in the model's main runs, so any that stays shuts the face, and limits the growth by assumption. A lack of deposition by the precursor alone, or a window's upper end, is therefore no sign that it's stable. In the other limit, if its carbon can also become graphite with no barrier, which may be too easy, the precursor alone first goes on depositing at 425 °C in rev-vdW-DF2. Only bare C atoms and chains become graphite, so any other fragments can jam the face, and delay that by over 100 K. Near or below the simulated amounts of N*, DFT's layers rebuild the face or react, so their saturation is unsure, and a real face may go on reacting."}, {"member": "Ru(acac)2(CO)2", "note": "None up to 923 K in rev-vdW-DF2, r²SCAN+rVV10, optB88-vdW and RPBE. The precursor's carbon has no sink in the model's main runs, so any that stays shuts the face, and limits the growth by assumption. A lack of deposition by the precursor alone, or a window's upper end, is therefore no sign that it's stable. In the other limit, if its carbon can also become graphite with no barrier, which may be too easy, the precursor alone still stops up to 650 °C in rev-vdW-DF2. Other residues, or fragments that don't reach bare C, can still shut the face, so that is no sign of stability either. Near or below the simulated amounts of O*, DFT's layers rebuild the face or react, so their saturation is unsure, and a real face may go on reacting."}, {"member": "Ru(acac)3", "note": "None up to 923 K in rev-vdW-DF2, r²SCAN+rVV10, optB88-vdW and RPBE. The precursor's carbon has no sink in the model's main runs, so any that stays shuts the face, and limits the growth by assumption. A lack of deposition by the precursor alone, or a window's upper end, is therefore no sign that it's stable. In the other limit, if its carbon can also become graphite with no barrier, which may be too easy, the precursor alone still stops up to 650 °C in rev-vdW-DF2. Other residues, or fragments that don't reach bare C, can still shut the face, so that is no sign of stability either. Near or below the simulated amounts of O*, DFT's layers rebuild the face or react, so their saturation is unsure, and a real face may go on reacting."}, {"member": "Ru(chd)(CO)3", "note": "None up to 923 K in rev-vdW-DF2, r²SCAN+rVV10, optB88-vdW and RPBE. Any metal from the precursor by itself grows at this compound face's rates, though it would soon cover the face, so such growth may be false. The precursor's carbon has no sink in the model's main runs, so any that stays shuts the face, and limits the growth by assumption. A lack of deposition by the precursor alone, or a window's upper end, is therefore no sign that it's stable. In the other limit, if its carbon can also become graphite with no barrier, which may be too easy, the precursor alone first goes on depositing at 400 °C in rev-vdW-DF2. Only bare C atoms and chains become graphite, so any other fragments can jam the face, and delay that by over 100 K."}, {"member": "Ru(dmbd)(CO)3", "note": "None up to 923 K in rev-vdW-DF2, r²SCAN+rVV10, optB88-vdW and RPBE. Any metal from the precursor by itself grows at this compound face's rates, though it would soon cover the face, so such growth may be false. The precursor's carbon has no sink in the model's main runs, so any that stays shuts the face, and limits the growth by assumption. A lack of deposition by the precursor alone, or a window's upper end, is therefore no sign that it's stable. In the other limit, if its carbon can also become graphite with no barrier, which may be too easy, the precursor alone first goes on depositing at 375 °C in rev-vdW-DF2. Only bare C atoms and chains become graphite, so any other fragments can jam the face, and delay that by over 100 K."}, {"member": "Ru(tmm)(CO)3", "note": "None up to 923 K in rev-vdW-DF2, r²SCAN+rVV10, optB88-vdW and RPBE. The precursor's carbon has no sink in the model's main runs, so any that stays shuts the face, and limits the growth by assumption. A lack of deposition by the precursor alone, or a window's upper end, is therefore no sign that it's stable. Only bare C atoms and chains become graphite, so any other fragments can jam the face, and delay that by over 100 K."}, {"member": "Ru3(CO)12", "note": "None up to 923 K in rev-vdW-DF2, r²SCAN+rVV10 and optB88-vdW. At 100 to 150 °C in RPBE the deposit's ratio of Si to Ru is over an eighth off 1, so some or all of it is another silicide or the metal, though it counts as RuSi. Any metal from the precursor by itself grows at this compound face's rates, though it would soon cover the face, so such growth may be false. The precursor's carbon has no sink in the model's main runs, so any that stays shuts the face, and limits the growth by assumption. A lack of deposition by the precursor alone, or a window's upper end, is therefore no sign that it's stable. In the other limit, if its carbon can also become graphite with no barrier, which may be too easy, the precursor alone first goes on depositing at 100 °C in rev-vdW-DF2. Only bare C atoms and chains become graphite, so any other fragments can jam the face, and delay that by over 100 K.", "RPBE": 373.0}, {"member": "RuCl4", "note": "None up to 923 K in rev-vdW-DF2, r²SCAN+rVV10, optB88-vdW and RPBE. Any metal from the precursor by itself grows at this compound face's rates, though it would soon cover the face, so such growth may be false. RuCl3 (which is assumed to be as volatile as RuI3) leaves as fast as its vapour pressure in the model allows at 400 to 600 °C in rev-vdW-DF2; 375 to 600 °C in r²SCAN+rVV10; 425 to 625 °C in optB88-vdW. That rate is an upper bound, and the pressure can be several powers of ten off, so any etching, onset or end of growth there is unsure. Each functional takes free RuCl4 at its own lowest spin, with 0 unpaired electrons in rev-vdW-DF2, but 4 in r²SCAN+rVV10. On the face they all began from rev-vdW-DF2's spin, so one that favours another may bind it too weakly, by up to several tenths of an eV. At 50 °C in rev-vdW-DF2 the cycles don't settle, but swing, and their mean is given. Such swings need the model's uniform layer, and may not be real. Whether the film grows up to 400 °C in rev-vdW-DF2 is reversed if a metal atom can join or leave the film with one halogen, as at a kink. In rev-vdW-DF2 at 250 to 400 °C a dose converts or removes nearly all of the main solid in the one layer within reach, so with a deeper reach it might go on."}, {"member": "RuCp2", "note": "None up to 923 K in rev-vdW-DF2, r²SCAN+rVV10, optB88-vdW and RPBE. Any metal from the precursor by itself grows at this compound face's rates, though it would soon cover the face, so such growth may be false. The precursor's carbon has no sink in the model's main runs, so any that stays shuts the face, and limits the growth by assumption. A lack of deposition by the precursor alone, or a window's upper end, is therefore no sign that it's stable. In the other limit, if its carbon can also become graphite with no barrier, which may be too easy, the precursor alone first goes on depositing at 350 °C in rev-vdW-DF2. Only bare C atoms and chains become graphite, so any other fragments can jam the face, and delay that by over 100 K."}, {"member": "RuF5", "note": "None up to 923 K in optB88-vdW and RPBE. With shared crowding, none. At 125 °C in r²SCAN+rVV10 the deposit's ratio of Si to Ru is over an eighth off 1, so some or all of it is another silicide or the metal, though it counts as RuSi. RuF4 (which is assumed to be as volatile as RhF4) leaves as fast as its vapour pressure in the model allows at 100 °C in rev-vdW-DF2; 175 °C in r²SCAN+rVV10; 150 to 200 °C in optB88-vdW. That rate is an upper bound, and the pressure can be several powers of ten off, so any etching, onset or end of growth there is unsure. In rev-vdW-DF2 at 100 to 400 °C a dose converts or removes nearly all of the main solid in the one layer within reach, so with a deeper reach it might go on. Near or below the simulated amounts of F*, DFT's layers rebuild the face or react, so their saturation is unsure, and a real face may go on reacting.", "rev-vdW-DF2": 348.0, "r²SCAN+rVV10": 398.0}, {"member": "RuH2(PF3)4", "note": "None up to 923 K in rev-vdW-DF2, r²SCAN+rVV10, optB88-vdW and RPBE. Any metal from the precursor by itself grows at this compound face's rates, though it would soon cover the face, so such growth may be false. Growth counts as self-limited at 575 °C in rev-vdW-DF2, though it's unlimited at a lower temperature. Only thresholds tell the two apart, so it may still rise in step with the dose."}, {"member": "[RuCl2(CO)3]2", "note": "None up to 923 K in rev-vdW-DF2, r²SCAN+rVV10, optB88-vdW and RPBE. Any metal from the precursor by itself grows at this compound face's rates, though it would soon cover the face, so such growth may be false. The precursor's carbon has no sink in the model's main runs, so any that stays shuts the face, and limits the growth by assumption. A lack of deposition by the precursor alone, or a window's upper end, is therefore no sign that it's stable. In the other limit, if its carbon can also become graphite with no barrier, which may be too easy, the precursor alone first goes on depositing at 300 °C in rev-vdW-DF2. Only bare C atoms and chains become graphite, so any other fragments can jam the face, and delay that by over 100 K. RuCl3 (which is assumed to be as volatile as RuI3) leaves as fast as its vapour pressure in the model allows at 400 to 525 °C in rev-vdW-DF2; 350 to 550 °C in r²SCAN+rVV10; 425 to 550 °C in optB88-vdW. That rate is an upper bound, and the pressure can be several powers of ten off, so any etching, onset or end of growth there is unsure. At 50 °C in RPBE the cycles don't settle, but swing, and their mean is given. Such swings need the model's uniform layer, and may not be real. In rev-vdW-DF2 at 175 to 400 °C a dose converts or removes nearly all of the main solid in the one layer within reach, so with a deeper reach it might go on."}]}, {"quantity": "the lowest temperature at which the precursor by itself goes on depositing its metal, or a carbide, nitride, oxide or phosphide of it, in K", "methods_and_checks": ["Our own mean-field simulations of thermal ALD on one face of the film, every 25 °C from 50 to 650 °C, with rate constants from plane-wave DFT: rev-vdW-DF2's structures and vibrations, and each functional's single points. Doses are 10 Pa of the precursor for 2 s and 100 Pa of each co-reactant for 10 s. optB88-vdW is close kin to rev-vdW-DF2, and RPBE has no dispersion, which can give a molecule a false barrier to landing. The model has only the film's own surface and buries free carbon only where a quantity says so, so it can miss the decomposition that ends a real window. It assumes that by-products never return, so that an uphill cycle can run, that a dose of Si or B limits itself, and that just one layer of a compound film can react in a cycle, and mixes freely. It also assumes that H and a co-reactant's own species don't crowd the precursor's, though in DFT's layers they do. Many windows rest on that, so a note gives rev-vdW-DF2's value with shared crowding where it differs. Each cycle has its own list of steps, whose choice can change a carbon-bearing precursor's growth hundreds of times, and decide whether there is any. A full layer can jam, since a step's products need their whole size in it, which can give a false lack of growth. Growth can be very sensitive to those sizes: making one residue 7% smaller cut one cycle's a hundredfold, and giving fragments that differ only in H their own sizes, in place of one, moved some onsets by over 200 K, in several functionals alike. Growth counts as the film's where it's near its composition, the precursor doesn't go on depositing with its residues, and no one foreign solid stays favoured, with over one atom a nm² of its foreign elements on the face, through all the doses (in unlimited growth, the precursor's) of the last cycle, or of most of the last ones where they swing. One usually is after some dose, so a real film may be impure. Growth doesn't count as self-limited where a longer dose of the precursor, or of a co-reactant with Al or Zn, was found to raise the deposit steeply, to several layers. All four functionals put every checked deposition from a halide, a carbonyl or RuO4 too far uphill, by about half of its enthalpy's mean size, so a lack of growth, or etching, may be false even where they agree. This model missed our pass mark against published processes (70% of each outcome right, and temperatures within 50 K, better than guessing their median and 75% in order). So did an earlier version, whose cases guided its changes. It ran at its own doses, on flat faces, and is fitted to no case, but wasn't built blind to any. Growth counted, self-limited or not, at any temperature that the paper tried, unless one foreign solid stayed favoured. The figures are rev-vdW-DF2's. Its new cases are too few for a pass. Of 6 processes that grew the metal, it grew it in 3, but all of those are just old cases with one more dose. In 6 that grew an oxide or a nitride, it grew no metal, but nothing else either. For 7 precursors, its temperatures of decomposition were a mean 219 K from the published ones (42% of the absolute temperature; +162 K with its sign), or 120 K (23%; +40 K) if their carbon can become graphite, against 85 K for guessing their median. Many of the published ones are only upper bounds, and one is disputed. On the old cases, which are no test of the changes, it grew the metal in 19 of the 24 that did (RPBE in 4, and rev-vdW-DF2 in 2 if every adsorbate crowds every other), and wrongly in 3 of the 11 that didn't. It was off by 78 K (16%; +58 K) in 18 lowest reported temperatures of growth, against 47 K for guessing, and by 267 K (50%; +255 K) in 8 of decomposition, or 126 K (24%; +37 K) with graphite, against 86 K. Temperatures outside 50 to 650 °C count as those ends, and without graphite 9 of the 15 precursors didn't decompose below 650 °C. Most of the processes that grew the metal burn the ligands of Ru, Rh or Ir, and none confirms the model's growth from a chloride, or of a silicide or an aluminide. The model also missed our pass mark on published processes for Co, Cu, Ni, Pt, W and four nitrides, with no silicide or aluminide among them. They were listed beforehand, but the model was then changed after runs on closely related cycles, and a few weren't calculated. In rev-vdW-DF2 it grew the metal in 13 of 15 that did (7 if every adsorbate crowds every other, and 4 in RPBE), though two of those were only a Cu precursor's own decomposition. The count stayed at 13 until more of nitrogen's steps were added, which made it 14, but that came after these results had been seen, so the gain is no test. It grew the metal in just 2 of 12 more that had been set aside as poorer tests. It grew a conducting nitride in 2 of 10 that did, and only from 450 °C. Of 28 that gave an oxide, another nitride or nothing, it wrongly grew the conductor in 11 (4 with that crowding), and nothing in 14. With O₂ or O₃ as the only co-reactant, all 12 processes of Co, Cu, Ni and W really gave oxides, but it gave the metal in 7. It was off by a mean 122 K (23% of the absolute temperature; +89 K with its sign) in 11 lowest reported temperatures of growth, most of all on the nitrides, against 79 K for guessing their median. In 11 temperatures of decomposition, many only bounds and none on Cu or Ni, it was off by 264 K (51%; +264 K), or 135 K (26%; +84 K) with graphite, against 66 K. Those figures count as 650 °C the 2 that didn't grow below that, and the 7 that didn't decompose (1 with graphite)."], "members": [{"member": "Ru(C6H6)(chd)", "note": "No temperature can be given in rev-vdW-DF2, optB88-vdW and RPBE. Any metal from the precursor by itself grows at this compound face's rates, though it would soon cover the face, so such growth may be false. The precursor's carbon has no sink in the model's main runs, so any that stays shuts the face, and limits the growth by assumption. A lack of deposition by the precursor alone, or a window's upper end, is therefore no sign that it's stable. In the other limit, if its carbon can also become graphite with no barrier, which may be too easy, the precursor alone first goes on depositing at 425 °C in rev-vdW-DF2. Only bare C atoms and chains become graphite, so any other fragments can jam the face, and delay that by over 100 K."}, {"member": "Ru(CO)5", "note": "Any metal from the precursor by itself grows at this compound face's rates, though it would soon cover the face, so such growth may be false. The precursor's carbon has no sink in the model's main runs, so any that stays shuts the face, and limits the growth by assumption. A lack of deposition by the precursor alone, or a window's upper end, is therefore no sign that it's stable. In the other limit, if its carbon can also become graphite with no barrier, which may be too easy, the precursor alone first goes on depositing at 100 °C in rev-vdW-DF2. Only bare C atoms and chains become graphite, so any other fragments can jam the face, and delay that by over 100 K.", "rev-vdW-DF2": 373.0, "r²SCAN+rVV10": 398.0, "optB88-vdW": 373.0, "RPBE": 348.0}, {"member": "Ru(EtCp)2", "note": "No temperature can be given in rev-vdW-DF2, r²SCAN+rVV10 and RPBE. Any metal from the precursor by itself grows at this compound face's rates, though it would soon cover the face, so such growth may be false. The precursor's carbon has no sink in the model's main runs, so any that stays shuts the face, and limits the growth by assumption. A lack of deposition by the precursor alone, or a window's upper end, is therefore no sign that it's stable. In the other limit, if its carbon can also become graphite with no barrier, which may be too easy, the precursor alone first goes on depositing at 400 °C in rev-vdW-DF2. Only bare C atoms and chains become graphite, so any other fragments can jam the face, and delay that by over 100 K.", "optB88-vdW": 898.0}, {"member": "Ru(Me-amd)2(CO)2", "note": "No temperature can be given in RPBE. Any metal from the precursor by itself grows at this compound face's rates, though it would soon cover the face, so such growth may be false. The precursor's carbon has no sink in the model's main runs, so any that stays shuts the face, and limits the growth by assumption. A lack of deposition by the precursor alone, or a window's upper end, is therefore no sign that it's stable. In the other limit, if its carbon can also become graphite with no barrier, which may be too easy, the precursor alone first goes on depositing at 425 °C in rev-vdW-DF2. Only bare C atoms and chains become graphite, so any other fragments can jam the face, and delay that by over 100 K. Near or below the simulated amounts of N*, DFT's layers rebuild the face or react, so their saturation is unsure, and a real face may go on reacting.", "rev-vdW-DF2": 673.0, "r²SCAN+rVV10": 723.0}, {"member": "Ru(acac)2(CO)2", "note": "No temperature can be given in rev-vdW-DF2, r²SCAN+rVV10, optB88-vdW and RPBE. The precursor's carbon has no sink in the model's main runs, so any that stays shuts the face, and limits the growth by assumption. A lack of deposition by the precursor alone, or a window's upper end, is therefore no sign that it's stable. In the other limit, if its carbon can also become graphite with no barrier, which may be too easy, the precursor alone still stops up to 650 °C in rev-vdW-DF2. Other residues, or fragments that don't reach bare C, can still shut the face, so that is no sign of stability either. Near or below the simulated amounts of O*, DFT's layers rebuild the face or react, so their saturation is unsure, and a real face may go on reacting."}, {"member": "Ru(acac)3", "note": "No temperature can be given in rev-vdW-DF2, r²SCAN+rVV10, optB88-vdW and RPBE. The precursor's carbon has no sink in the model's main runs, so any that stays shuts the face, and limits the growth by assumption. A lack of deposition by the precursor alone, or a window's upper end, is therefore no sign that it's stable. In the other limit, if its carbon can also become graphite with no barrier, which may be too easy, the precursor alone still stops up to 650 °C in rev-vdW-DF2. Other residues, or fragments that don't reach bare C, can still shut the face, so that is no sign of stability either. Near or below the simulated amounts of O*, DFT's layers rebuild the face or react, so their saturation is unsure, and a real face may go on reacting."}, {"member": "Ru(chd)(CO)3", "note": "No temperature can be given in RPBE. Any metal from the precursor by itself grows at this compound face's rates, though it would soon cover the face, so such growth may be false. The precursor's carbon has no sink in the model's main runs, so any that stays shuts the face, and limits the growth by assumption. A lack of deposition by the precursor alone, or a window's upper end, is therefore no sign that it's stable. In the other limit, if its carbon can also become graphite with no barrier, which may be too easy, the precursor alone first goes on depositing at 400 °C in rev-vdW-DF2. Only bare C atoms and chains become graphite, so any other fragments can jam the face, and delay that by over 100 K.", "rev-vdW-DF2": 673.0, "optB88-vdW": 623.0}, {"member": "Ru(dmbd)(CO)3", "note": "No temperature can be given in optB88-vdW and RPBE. With shared crowding, 648 K. Any metal from the precursor by itself grows at this compound face's rates, though it would soon cover the face, so such growth may be false. The precursor's carbon has no sink in the model's main runs, so any that stays shuts the face, and limits the growth by assumption. A lack of deposition by the precursor alone, or a window's upper end, is therefore no sign that it's stable. In the other limit, if its carbon can also become graphite with no barrier, which may be too easy, the precursor alone first goes on depositing at 375 °C in rev-vdW-DF2. Only bare C atoms and chains become graphite, so any other fragments can jam the face, and delay that by over 100 K.", "rev-vdW-DF2": 723.0}, {"member": "Ru(tmm)(CO)3", "note": "No temperature can be given in rev-vdW-DF2, r²SCAN+rVV10, optB88-vdW and RPBE. The precursor's carbon has no sink in the model's main runs, so any that stays shuts the face, and limits the growth by assumption. A lack of deposition by the precursor alone, or a window's upper end, is therefore no sign that it's stable. Only bare C atoms and chains become graphite, so any other fragments can jam the face, and delay that by over 100 K."}, {"member": "Ru3(CO)12", "note": "Any metal from the precursor by itself grows at this compound face's rates, though it would soon cover the face, so such growth may be false. The precursor's carbon has no sink in the model's main runs, so any that stays shuts the face, and limits the growth by assumption. A lack of deposition by the precursor alone, or a window's upper end, is therefore no sign that it's stable. In the other limit, if its carbon can also become graphite with no barrier, which may be too easy, the precursor alone first goes on depositing at 100 °C in rev-vdW-DF2. Only bare C atoms and chains become graphite, so any other fragments can jam the face, and delay that by over 100 K.", "rev-vdW-DF2": 373.0, "r²SCAN+rVV10": 398.0, "optB88-vdW": 373.0, "RPBE": 348.0}, {"member": "RuCl4", "note": "Any metal from the precursor by itself grows at this compound face's rates, though it would soon cover the face, so such growth may be false. RuCl3 (which is assumed to be as volatile as RuI3) leaves as fast as its vapour pressure in the model allows at 400 to 600 °C in rev-vdW-DF2; 375 to 600 °C in r²SCAN+rVV10; 425 to 625 °C in optB88-vdW. That rate is an upper bound, and the pressure can be several powers of ten off, so any etching, onset or end of growth there is unsure. Each functional takes free RuCl4 at its own lowest spin, with 0 unpaired electrons in rev-vdW-DF2, but 4 in r²SCAN+rVV10. On the face they all began from rev-vdW-DF2's spin, so one that favours another may bind it too weakly, by up to several tenths of an eV.", "rev-vdW-DF2": 548.0, "r²SCAN+rVV10": 573.0, "optB88-vdW": 548.0, "RPBE": 673.0}, {"member": "RuCp2", "note": "No temperature can be given in rev-vdW-DF2, optB88-vdW and RPBE. With shared crowding, 723 K. Any metal from the precursor by itself grows at this compound face's rates, though it would soon cover the face, so such growth may be false. The precursor's carbon has no sink in the model's main runs, so any that stays shuts the face, and limits the growth by assumption. A lack of deposition by the precursor alone, or a window's upper end, is therefore no sign that it's stable. In the other limit, if its carbon can also become graphite with no barrier, which may be too easy, the precursor alone first goes on depositing at 350 °C in rev-vdW-DF2. Only bare C atoms and chains become graphite, so any other fragments can jam the face, and delay that by over 100 K.", "r²SCAN+rVV10": 748.0}, {"member": "RuF5", "note": "None up to 923 K in rev-vdW-DF2, r²SCAN+rVV10, optB88-vdW and RPBE. Near or below the simulated amounts of F*, DFT's layers rebuild the face or react, so their saturation is unsure, and a real face may go on reacting."}, {"member": "RuH2(PF3)4", "note": "None up to 923 K in RPBE. Any metal from the precursor by itself grows at this compound face's rates, though it would soon cover the face, so such growth may be false."}, {"member": "[RuCl2(CO)3]2", "note": "Any metal from the precursor by itself grows at this compound face's rates, though it would soon cover the face, so such growth may be false. The precursor's carbon has no sink in the model's main runs, so any that stays shuts the face, and limits the growth by assumption. A lack of deposition by the precursor alone, or a window's upper end, is therefore no sign that it's stable. In the other limit, if its carbon can also become graphite with no barrier, which may be too easy, the precursor alone first goes on depositing at 300 °C in rev-vdW-DF2. Only bare C atoms and chains become graphite, so any other fragments can jam the face, and delay that by over 100 K. RuCl3 (which is assumed to be as volatile as RuI3) leaves as fast as its vapour pressure in the model allows at 400 to 525 °C in rev-vdW-DF2; 350 to 550 °C in r²SCAN+rVV10; 425 to 550 °C in optB88-vdW. That rate is an upper bound, and the pressure can be several powers of ten off, so any etching, onset or end of growth there is unsure.", "rev-vdW-DF2": 573.0, "r²SCAN+rVV10": 573.0, "optB88-vdW": 573.0, "RPBE": 523.0}]}, {"quantity": "the lowest temperature at which one dose of the precursor by itself leaves a C atom a nm² in broken ligands, in K", "methods_and_checks": ["Our own mean-field simulations of thermal ALD on one face of the film, every 25 °C from 50 to 650 °C, with rate constants from plane-wave DFT: rev-vdW-DF2's structures and vibrations, and each functional's single points. Doses are 10 Pa of the precursor for 2 s and 100 Pa of each co-reactant for 10 s. optB88-vdW is close kin to rev-vdW-DF2, and RPBE has no dispersion, which can give a molecule a false barrier to landing. The model has only the film's own surface and buries free carbon only where a quantity says so, so it can miss the decomposition that ends a real window. It assumes that by-products never return, so that an uphill cycle can run, that a dose of Si or B limits itself, and that just one layer of a compound film can react in a cycle, and mixes freely. It also assumes that H and a co-reactant's own species don't crowd the precursor's, though in DFT's layers they do. Many windows rest on that, so a note gives rev-vdW-DF2's value with shared crowding where it differs. Each cycle has its own list of steps, whose choice can change a carbon-bearing precursor's growth hundreds of times, and decide whether there is any. A full layer can jam, since a step's products need their whole size in it, which can give a false lack of growth. Growth can be very sensitive to those sizes: making one residue 7% smaller cut one cycle's a hundredfold, and giving fragments that differ only in H their own sizes, in place of one, moved some onsets by over 200 K, in several functionals alike. Growth counts as the film's where it's near its composition, the precursor doesn't go on depositing with its residues, and no one foreign solid stays favoured, with over one atom a nm² of its foreign elements on the face, through all the doses (in unlimited growth, the precursor's) of the last cycle, or of most of the last ones where they swing. One usually is after some dose, so a real film may be impure. Growth doesn't count as self-limited where a longer dose of the precursor, or of a co-reactant with Al or Zn, was found to raise the deposit steeply, to several layers. All four functionals put every checked deposition from a halide, a carbonyl or RuO4 too far uphill, by about half of its enthalpy's mean size, so a lack of growth, or etching, may be false even where they agree. This model missed our pass mark against published processes (70% of each outcome right, and temperatures within 50 K, better than guessing their median and 75% in order). So did an earlier version, whose cases guided its changes. It ran at its own doses, on flat faces, and is fitted to no case, but wasn't built blind to any. Growth counted, self-limited or not, at any temperature that the paper tried, unless one foreign solid stayed favoured. The figures are rev-vdW-DF2's. Its new cases are too few for a pass. Of 6 processes that grew the metal, it grew it in 3, but all of those are just old cases with one more dose. In 6 that grew an oxide or a nitride, it grew no metal, but nothing else either. For 7 precursors, its temperatures of decomposition were a mean 219 K from the published ones (42% of the absolute temperature; +162 K with its sign), or 120 K (23%; +40 K) if their carbon can become graphite, against 85 K for guessing their median. Many of the published ones are only upper bounds, and one is disputed. On the old cases, which are no test of the changes, it grew the metal in 19 of the 24 that did (RPBE in 4, and rev-vdW-DF2 in 2 if every adsorbate crowds every other), and wrongly in 3 of the 11 that didn't. It was off by 78 K (16%; +58 K) in 18 lowest reported temperatures of growth, against 47 K for guessing, and by 267 K (50%; +255 K) in 8 of decomposition, or 126 K (24%; +37 K) with graphite, against 86 K. Temperatures outside 50 to 650 °C count as those ends, and without graphite 9 of the 15 precursors didn't decompose below 650 °C. Most of the processes that grew the metal burn the ligands of Ru, Rh or Ir, and none confirms the model's growth from a chloride, or of a silicide or an aluminide. The model also missed our pass mark on published processes for Co, Cu, Ni, Pt, W and four nitrides, with no silicide or aluminide among them. They were listed beforehand, but the model was then changed after runs on closely related cycles, and a few weren't calculated. In rev-vdW-DF2 it grew the metal in 13 of 15 that did (7 if every adsorbate crowds every other, and 4 in RPBE), though two of those were only a Cu precursor's own decomposition. The count stayed at 13 until more of nitrogen's steps were added, which made it 14, but that came after these results had been seen, so the gain is no test. It grew the metal in just 2 of 12 more that had been set aside as poorer tests. It grew a conducting nitride in 2 of 10 that did, and only from 450 °C. Of 28 that gave an oxide, another nitride or nothing, it wrongly grew the conductor in 11 (4 with that crowding), and nothing in 14. With O₂ or O₃ as the only co-reactant, all 12 processes of Co, Cu, Ni and W really gave oxides, but it gave the metal in 7. It was off by a mean 122 K (23% of the absolute temperature; +89 K with its sign) in 11 lowest reported temperatures of growth, most of all on the nitrides, against 79 K for guessing their median. In 11 temperatures of decomposition, many only bounds and none on Cu or Ni, it was off by 264 K (51%; +264 K), or 135 K (26%; +84 K) with graphite, against 66 K. Those figures count as 650 °C the 2 that didn't grow below that, and the 7 that didn't decompose (1 with graphite)."], "members": [{"member": "Ru(C6H6)(chd)", "note": "None up to 923 K in RPBE. Perhaps lower in rev-vdW-DF2, r²SCAN+rVV10 and optB88-vdW. Any metal from the precursor by itself grows at this compound face's rates, though it would soon cover the face, so such growth may be false. The precursor's carbon has no sink in the model's main runs, so any that stays shuts the face, and limits the growth by assumption. A lack of deposition by the precursor alone, or a window's upper end, is therefore no sign that it's stable. In the other limit, if its carbon can also become graphite with no barrier, which may be too easy, the precursor alone first goes on depositing at 425 °C in rev-vdW-DF2. Only bare C atoms and chains become graphite, so any other fragments can jam the face, and delay that by over 100 K.", "rev-vdW-DF2": 323.0, "r²SCAN+rVV10": 323.0, "optB88-vdW": 323.0}, {"member": "Ru(CO)5", "note": "None up to 923 K in rev-vdW-DF2, r²SCAN+rVV10, optB88-vdW and RPBE. Any metal from the precursor by itself grows at this compound face's rates, though it would soon cover the face, so such growth may be false. The precursor's carbon has no sink in the model's main runs, so any that stays shuts the face, and limits the growth by assumption. A lack of deposition by the precursor alone, or a window's upper end, is therefore no sign that it's stable. In the other limit, if its carbon can also become graphite with no barrier, which may be too easy, the precursor alone first goes on depositing at 100 °C in rev-vdW-DF2. Only bare C atoms and chains become graphite, so any other fragments can jam the face, and delay that by over 100 K."}, {"member": "Ru(EtCp)2", "note": "None up to 923 K in RPBE. Perhaps lower in rev-vdW-DF2, r²SCAN+rVV10 and optB88-vdW. Any metal from the precursor by itself grows at this compound face's rates, though it would soon cover the face, so such growth may be false. The precursor's carbon has no sink in the model's main runs, so any that stays shuts the face, and limits the growth by assumption. A lack of deposition by the precursor alone, or a window's upper end, is therefore no sign that it's stable. In the other limit, if its carbon can also become graphite with no barrier, which may be too easy, the precursor alone first goes on depositing at 400 °C in rev-vdW-DF2. Only bare C atoms and chains become graphite, so any other fragments can jam the face, and delay that by over 100 K.", "rev-vdW-DF2": 323.0, "r²SCAN+rVV10": 323.0, "optB88-vdW": 323.0}, {"member": "Ru(Me-amd)2(CO)2", "note": "None up to 923 K in RPBE. Perhaps lower in rev-vdW-DF2. With shared crowding, 373 K. Any metal from the precursor by itself grows at this compound face's rates, though it would soon cover the face, so such growth may be false. The precursor's carbon has no sink in the model's main runs, so any that stays shuts the face, and limits the growth by assumption. A lack of deposition by the precursor alone, or a window's upper end, is therefore no sign that it's stable. In the other limit, if its carbon can also become graphite with no barrier, which may be too easy, the precursor alone first goes on depositing at 425 °C in rev-vdW-DF2. Only bare C atoms and chains become graphite, so any other fragments can jam the face, and delay that by over 100 K. Near or below the simulated amounts of N*, DFT's layers rebuild the face or react, so their saturation is unsure, and a real face may go on reacting.", "rev-vdW-DF2": 323.0, "r²SCAN+rVV10": 348.0, "optB88-vdW": 348.0}, {"member": "Ru(acac)2(CO)2", "note": "None up to 923 K in RPBE. Perhaps lower in rev-vdW-DF2, r²SCAN+rVV10 and optB88-vdW. The precursor's carbon has no sink in the model's main runs, so any that stays shuts the face, and limits the growth by assumption. A lack of deposition by the precursor alone, or a window's upper end, is therefore no sign that it's stable. In the other limit, if its carbon can also become graphite with no barrier, which may be too easy, the precursor alone still stops up to 650 °C in rev-vdW-DF2. Other residues, or fragments that don't reach bare C, can still shut the face, so that is no sign of stability either. Near or below the simulated amounts of O*, DFT's layers rebuild the face or react, so their saturation is unsure, and a real face may go on reacting.", "rev-vdW-DF2": 323.0, "r²SCAN+rVV10": 323.0, "optB88-vdW": 323.0}, {"member": "Ru(acac)3", "note": "None up to 923 K in RPBE. Perhaps lower in rev-vdW-DF2, r²SCAN+rVV10 and optB88-vdW. The precursor's carbon has no sink in the model's main runs, so any that stays shuts the face, and limits the growth by assumption. A lack of deposition by the precursor alone, or a window's upper end, is therefore no sign that it's stable. In the other limit, if its carbon can also become graphite with no barrier, which may be too easy, the precursor alone still stops up to 650 °C in rev-vdW-DF2. Other residues, or fragments that don't reach bare C, can still shut the face, so that is no sign of stability either. Near or below the simulated amounts of O*, DFT's layers rebuild the face or react, so their saturation is unsure, and a real face may go on reacting.", "rev-vdW-DF2": 323.0, "r²SCAN+rVV10": 323.0, "optB88-vdW": 323.0}, {"member": "Ru(chd)(CO)3", "note": "None up to 923 K in RPBE. With shared crowding, 373 K. Any metal from the precursor by itself grows at this compound face's rates, though it would soon cover the face, so such growth may be false. The precursor's carbon has no sink in the model's main runs, so any that stays shuts the face, and limits the growth by assumption. A lack of deposition by the precursor alone, or a window's upper end, is therefore no sign that it's stable. In the other limit, if its carbon can also become graphite with no barrier, which may be too easy, the precursor alone first goes on depositing at 400 °C in rev-vdW-DF2. Only bare C atoms and chains become graphite, so any other fragments can jam the face, and delay that by over 100 K.", "rev-vdW-DF2": 348.0, "r²SCAN+rVV10": 373.0, "optB88-vdW": 348.0}, {"member": "Ru(dmbd)(CO)3", "note": "None up to 923 K in RPBE. Any metal from the precursor by itself grows at this compound face's rates, though it would soon cover the face, so such growth may be false. The precursor's carbon has no sink in the model's main runs, so any that stays shuts the face, and limits the growth by assumption. A lack of deposition by the precursor alone, or a window's upper end, is therefore no sign that it's stable. In the other limit, if its carbon can also become graphite with no barrier, which may be too easy, the precursor alone first goes on depositing at 375 °C in rev-vdW-DF2. Only bare C atoms and chains become graphite, so any other fragments can jam the face, and delay that by over 100 K."}, {"member": "Ru(tmm)(CO)3", "note": "None up to 923 K in RPBE. The precursor's carbon has no sink in the model's main runs, so any that stays shuts the face, and limits the growth by assumption. A lack of deposition by the precursor alone, or a window's upper end, is therefore no sign that it's stable. Only bare C atoms and chains become graphite, so any other fragments can jam the face, and delay that by over 100 K."}, {"member": "Ru3(CO)12", "note": "None up to 923 K in rev-vdW-DF2, r²SCAN+rVV10, optB88-vdW and RPBE. Any metal from the precursor by itself grows at this compound face's rates, though it would soon cover the face, so such growth may be false. The precursor's carbon has no sink in the model's main runs, so any that stays shuts the face, and limits the growth by assumption. A lack of deposition by the precursor alone, or a window's upper end, is therefore no sign that it's stable. In the other limit, if its carbon can also become graphite with no barrier, which may be too easy, the precursor alone first goes on depositing at 100 °C in rev-vdW-DF2. Only bare C atoms and chains become graphite, so any other fragments can jam the face, and delay that by over 100 K."}, {"member": "RuCp2", "note": "None up to 923 K in RPBE. Perhaps lower in rev-vdW-DF2, r²SCAN+rVV10 and optB88-vdW. Any metal from the precursor by itself grows at this compound face's rates, though it would soon cover the face, so such growth may be false. The precursor's carbon has no sink in the model's main runs, so any that stays shuts the face, and limits the growth by assumption. A lack of deposition by the precursor alone, or a window's upper end, is therefore no sign that it's stable. In the other limit, if its carbon can also become graphite with no barrier, which may be too easy, the precursor alone first goes on depositing at 350 °C in rev-vdW-DF2. Only bare C atoms and chains become graphite, so any other fragments can jam the face, and delay that by over 100 K.", "rev-vdW-DF2": 323.0, "r²SCAN+rVV10": 323.0, "optB88-vdW": 323.0}, {"member": "[RuCl2(CO)3]2", "note": "None up to 923 K in rev-vdW-DF2, r²SCAN+rVV10, optB88-vdW and RPBE. Any metal from the precursor by itself grows at this compound face's rates, though it would soon cover the face, so such growth may be false. The precursor's carbon has no sink in the model's main runs, so any that stays shuts the face, and limits the growth by assumption. A lack of deposition by the precursor alone, or a window's upper end, is therefore no sign that it's stable. In the other limit, if its carbon can also become graphite with no barrier, which may be too easy, the precursor alone first goes on depositing at 300 °C in rev-vdW-DF2. Only bare C atoms and chains become graphite, so any other fragments can jam the face, and delay that by over 100 K. RuCl3 (which is assumed to be as volatile as RuI3) leaves as fast as its vapour pressure in the model allows at 400 to 525 °C in rev-vdW-DF2; 350 to 550 °C in r²SCAN+rVV10; 425 to 550 °C in optB88-vdW. That rate is an upper bound, and the pressure can be several powers of ten off, so any etching, onset or end of growth there is unsure."}]}, {"quantity": "the lowest temperature at which the precursor by itself goes on depositing if its carbon can also become graphite with no barrier, in K", "methods_and_checks": ["Our own mean-field simulations of thermal ALD on one face of the film, every 25 °C from 50 to 650 °C, with rate constants from plane-wave DFT: rev-vdW-DF2's structures and vibrations, and each functional's single points. Doses are 10 Pa of the precursor for 2 s and 100 Pa of each co-reactant for 10 s. optB88-vdW is close kin to rev-vdW-DF2, and RPBE has no dispersion, which can give a molecule a false barrier to landing. The model has only the film's own surface and buries free carbon only where a quantity says so, so it can miss the decomposition that ends a real window. It assumes that by-products never return, so that an uphill cycle can run, that a dose of Si or B limits itself, and that just one layer of a compound film can react in a cycle, and mixes freely. It also assumes that H and a co-reactant's own species don't crowd the precursor's, though in DFT's layers they do. Many windows rest on that, so a note gives rev-vdW-DF2's value with shared crowding where it differs. Each cycle has its own list of steps, whose choice can change a carbon-bearing precursor's growth hundreds of times, and decide whether there is any. A full layer can jam, since a step's products need their whole size in it, which can give a false lack of growth. Growth can be very sensitive to those sizes: making one residue 7% smaller cut one cycle's a hundredfold, and giving fragments that differ only in H their own sizes, in place of one, moved some onsets by over 200 K, in several functionals alike. Growth counts as the film's where it's near its composition, the precursor doesn't go on depositing with its residues, and no one foreign solid stays favoured, with over one atom a nm² of its foreign elements on the face, through all the doses (in unlimited growth, the precursor's) of the last cycle, or of most of the last ones where they swing. One usually is after some dose, so a real film may be impure. Growth doesn't count as self-limited where a longer dose of the precursor, or of a co-reactant with Al or Zn, was found to raise the deposit steeply, to several layers. All four functionals put every checked deposition from a halide, a carbonyl or RuO4 too far uphill, by about half of its enthalpy's mean size, so a lack of growth, or etching, may be false even where they agree. This model missed our pass mark against published processes (70% of each outcome right, and temperatures within 50 K, better than guessing their median and 75% in order). So did an earlier version, whose cases guided its changes. It ran at its own doses, on flat faces, and is fitted to no case, but wasn't built blind to any. Growth counted, self-limited or not, at any temperature that the paper tried, unless one foreign solid stayed favoured. The figures are rev-vdW-DF2's. Its new cases are too few for a pass. Of 6 processes that grew the metal, it grew it in 3, but all of those are just old cases with one more dose. In 6 that grew an oxide or a nitride, it grew no metal, but nothing else either. For 7 precursors, its temperatures of decomposition were a mean 219 K from the published ones (42% of the absolute temperature; +162 K with its sign), or 120 K (23%; +40 K) if their carbon can become graphite, against 85 K for guessing their median. Many of the published ones are only upper bounds, and one is disputed. On the old cases, which are no test of the changes, it grew the metal in 19 of the 24 that did (RPBE in 4, and rev-vdW-DF2 in 2 if every adsorbate crowds every other), and wrongly in 3 of the 11 that didn't. It was off by 78 K (16%; +58 K) in 18 lowest reported temperatures of growth, against 47 K for guessing, and by 267 K (50%; +255 K) in 8 of decomposition, or 126 K (24%; +37 K) with graphite, against 86 K. Temperatures outside 50 to 650 °C count as those ends, and without graphite 9 of the 15 precursors didn't decompose below 650 °C. Most of the processes that grew the metal burn the ligands of Ru, Rh or Ir, and none confirms the model's growth from a chloride, or of a silicide or an aluminide. The model also missed our pass mark on published processes for Co, Cu, Ni, Pt, W and four nitrides, with no silicide or aluminide among them. They were listed beforehand, but the model was then changed after runs on closely related cycles, and a few weren't calculated. In rev-vdW-DF2 it grew the metal in 13 of 15 that did (7 if every adsorbate crowds every other, and 4 in RPBE), though two of those were only a Cu precursor's own decomposition. The count stayed at 13 until more of nitrogen's steps were added, which made it 14, but that came after these results had been seen, so the gain is no test. It grew the metal in just 2 of 12 more that had been set aside as poorer tests. It grew a conducting nitride in 2 of 10 that did, and only from 450 °C. Of 28 that gave an oxide, another nitride or nothing, it wrongly grew the conductor in 11 (4 with that crowding), and nothing in 14. With O₂ or O₃ as the only co-reactant, all 12 processes of Co, Cu, Ni and W really gave oxides, but it gave the metal in 7. It was off by a mean 122 K (23% of the absolute temperature; +89 K with its sign) in 11 lowest reported temperatures of growth, most of all on the nitrides, against 79 K for guessing their median. In 11 temperatures of decomposition, many only bounds and none on Cu or Ni, it was off by 264 K (51%; +264 K), or 135 K (26%; +84 K) with graphite, against 66 K. Those figures count as 650 °C the 2 that didn't grow below that, and the 7 that didn't decompose (1 with graphite)."], "members": [{"member": "Ru(C6H6)(chd)", "note": "No temperature can be given in RPBE. Any metal from the precursor by itself grows at this compound face's rates, though it would soon cover the face, so such growth may be false. The precursor's carbon has no sink in the model's main runs, so any that stays shuts the face, and limits the growth by assumption. A lack of deposition by the precursor alone, or a window's upper end, is therefore no sign that it's stable. In the other limit, if its carbon can also become graphite with no barrier, which may be too easy, the precursor alone first goes on depositing at 425 °C in rev-vdW-DF2. Only bare C atoms and chains become graphite, so any other fragments can jam the face, and delay that by over 100 K.", "r²SCAN+rVV10": 723.0, "optB88-vdW": 723.0}, {"member": "Ru(CO)5", "note": "Any metal from the precursor by itself grows at this compound face's rates, though it would soon cover the face, so such growth may be false. The precursor's carbon has no sink in the model's main runs, so any that stays shuts the face, and limits the growth by assumption. A lack of deposition by the precursor alone, or a window's upper end, is therefore no sign that it's stable. In the other limit, if its carbon can also become graphite with no barrier, which may be too easy, the precursor alone first goes on depositing at 100 °C in rev-vdW-DF2. Only bare C atoms and chains become graphite, so any other fragments can jam the face, and delay that by over 100 K.", "rev-vdW-DF2": 373.0, "r²SCAN+rVV10": 398.0, "optB88-vdW": 373.0, "RPBE": 348.0}, {"member": "Ru(EtCp)2", "note": "No temperature can be given in RPBE. Any metal from the precursor by itself grows at this compound face's rates, though it would soon cover the face, so such growth may be false. The precursor's carbon has no sink in the model's main runs, so any that stays shuts the face, and limits the growth by assumption. A lack of deposition by the precursor alone, or a window's upper end, is therefore no sign that it's stable. In the other limit, if its carbon can also become graphite with no barrier, which may be too easy, the precursor alone first goes on depositing at 400 °C in rev-vdW-DF2. Only bare C atoms and chains become graphite, so any other fragments can jam the face, and delay that by over 100 K.", "rev-vdW-DF2": 673.0, "optB88-vdW": 648.0}, {"member": "Ru(Me-amd)2(CO)2", "note": "No temperature can be given in RPBE. Any metal from the precursor by itself grows at this compound face's rates, though it would soon cover the face, so such growth may be false. The precursor's carbon has no sink in the model's main runs, so any that stays shuts the face, and limits the growth by assumption. A lack of deposition by the precursor alone, or a window's upper end, is therefore no sign that it's stable. In the other limit, if its carbon can also become graphite with no barrier, which may be too easy, the precursor alone first goes on depositing at 425 °C in rev-vdW-DF2. Only bare C atoms and chains become graphite, so any other fragments can jam the face, and delay that by over 100 K. Near or below the simulated amounts of N*, DFT's layers rebuild the face or react, so their saturation is unsure, and a real face may go on reacting.", "r²SCAN+rVV10": 748.0}, {"member": "Ru(acac)2(CO)2", "note": "No temperature can be given in rev-vdW-DF2, r²SCAN+rVV10, optB88-vdW and RPBE. The precursor's carbon has no sink in the model's main runs, so any that stays shuts the face, and limits the growth by assumption. A lack of deposition by the precursor alone, or a window's upper end, is therefore no sign that it's stable. In the other limit, if its carbon can also become graphite with no barrier, which may be too easy, the precursor alone still stops up to 650 °C in rev-vdW-DF2. Other residues, or fragments that don't reach bare C, can still shut the face, so that is no sign of stability either. Near or below the simulated amounts of O*, DFT's layers rebuild the face or react, so their saturation is unsure, and a real face may go on reacting."}, {"member": "Ru(acac)3", "note": "No temperature can be given in rev-vdW-DF2, r²SCAN+rVV10, optB88-vdW and RPBE. The precursor's carbon has no sink in the model's main runs, so any that stays shuts the face, and limits the growth by assumption. A lack of deposition by the precursor alone, or a window's upper end, is therefore no sign that it's stable. In the other limit, if its carbon can also become graphite with no barrier, which may be too easy, the precursor alone still stops up to 650 °C in rev-vdW-DF2. Other residues, or fragments that don't reach bare C, can still shut the face, so that is no sign of stability either. Near or below the simulated amounts of O*, DFT's layers rebuild the face or react, so their saturation is unsure, and a real face may go on reacting."}, {"member": "Ru(chd)(CO)3", "note": "No temperature can be given in RPBE. Any metal from the precursor by itself grows at this compound face's rates, though it would soon cover the face, so such growth may be false. The precursor's carbon has no sink in the model's main runs, so any that stays shuts the face, and limits the growth by assumption. A lack of deposition by the precursor alone, or a window's upper end, is therefore no sign that it's stable. In the other limit, if its carbon can also become graphite with no barrier, which may be too easy, the precursor alone first goes on depositing at 400 °C in rev-vdW-DF2. Only bare C atoms and chains become graphite, so any other fragments can jam the face, and delay that by over 100 K.", "rev-vdW-DF2": 673.0, "optB88-vdW": 623.0}, {"member": "Ru(dmbd)(CO)3", "note": "No temperature can be given in RPBE. Any metal from the precursor by itself grows at this compound face's rates, though it would soon cover the face, so such growth may be false. The precursor's carbon has no sink in the model's main runs, so any that stays shuts the face, and limits the growth by assumption. A lack of deposition by the precursor alone, or a window's upper end, is therefore no sign that it's stable. In the other limit, if its carbon can also become graphite with no barrier, which may be too easy, the precursor alone first goes on depositing at 375 °C in rev-vdW-DF2. Only bare C atoms and chains become graphite, so any other fragments can jam the face, and delay that by over 100 K.", "rev-vdW-DF2": 648.0, "r²SCAN+rVV10": 648.0, "optB88-vdW": 648.0}, {"member": "Ru(tmm)(CO)3", "note": "No temperature can be given in RPBE. The precursor's carbon has no sink in the model's main runs, so any that stays shuts the face, and limits the growth by assumption. A lack of deposition by the precursor alone, or a window's upper end, is therefore no sign that it's stable. Only bare C atoms and chains become graphite, so any other fragments can jam the face, and delay that by over 100 K."}, {"member": "Ru3(CO)12", "note": "Any metal from the precursor by itself grows at this compound face's rates, though it would soon cover the face, so such growth may be false. The precursor's carbon has no sink in the model's main runs, so any that stays shuts the face, and limits the growth by assumption. A lack of deposition by the precursor alone, or a window's upper end, is therefore no sign that it's stable. In the other limit, if its carbon can also become graphite with no barrier, which may be too easy, the precursor alone first goes on depositing at 100 °C in rev-vdW-DF2. Only bare C atoms and chains become graphite, so any other fragments can jam the face, and delay that by over 100 K.", "rev-vdW-DF2": 373.0, "r²SCAN+rVV10": 398.0, "optB88-vdW": 373.0, "RPBE": 348.0}, {"member": "RuCp2", "note": "No temperature can be given in RPBE. Any metal from the precursor by itself grows at this compound face's rates, though it would soon cover the face, so such growth may be false. The precursor's carbon has no sink in the model's main runs, so any that stays shuts the face, and limits the growth by assumption. A lack of deposition by the precursor alone, or a window's upper end, is therefore no sign that it's stable. In the other limit, if its carbon can also become graphite with no barrier, which may be too easy, the precursor alone first goes on depositing at 350 °C in rev-vdW-DF2. Only bare C atoms and chains become graphite, so any other fragments can jam the face, and delay that by over 100 K.", "rev-vdW-DF2": 623.0, "r²SCAN+rVV10": 648.0, "optB88-vdW": 623.0}, {"member": "[RuCl2(CO)3]2", "note": "Any metal from the precursor by itself grows at this compound face's rates, though it would soon cover the face, so such growth may be false. The precursor's carbon has no sink in the model's main runs, so any that stays shuts the face, and limits the growth by assumption. A lack of deposition by the precursor alone, or a window's upper end, is therefore no sign that it's stable. In the other limit, if its carbon can also become graphite with no barrier, which may be too easy, the precursor alone first goes on depositing at 300 °C in rev-vdW-DF2. Only bare C atoms and chains become graphite, so any other fragments can jam the face, and delay that by over 100 K. RuCl3 (which is assumed to be as volatile as RuI3) leaves as fast as its vapour pressure in the model allows at 400 to 525 °C in rev-vdW-DF2; 350 to 550 °C in r²SCAN+rVV10; 425 to 550 °C in optB88-vdW. That rate is an upper bound, and the pressure can be several powers of ten off, so any etching, onset or end of growth there is unsure.", "rev-vdW-DF2": 573.0, "r²SCAN+rVV10": 573.0, "optB88-vdW": 573.0, "RPBE": 523.0}]}, {"quantity": "the width of the film's window of self-limited growth up to 400 °C, in K (25 for each temperature in it)", "methods_and_checks": ["Our own mean-field simulations of thermal ALD on one face of the film, every 25 °C from 50 to 650 °C, with rate constants from plane-wave DFT: rev-vdW-DF2's structures and vibrations, and each functional's single points. Doses are 10 Pa of the precursor for 2 s and 100 Pa of each co-reactant for 10 s. optB88-vdW is close kin to rev-vdW-DF2, and RPBE has no dispersion, which can give a molecule a false barrier to landing. The model has only the film's own surface and buries free carbon only where a quantity says so, so it can miss the decomposition that ends a real window. It assumes that by-products never return, so that an uphill cycle can run, that a dose of Si or B limits itself, and that just one layer of a compound film can react in a cycle, and mixes freely. It also assumes that H and a co-reactant's own species don't crowd the precursor's, though in DFT's layers they do. Many windows rest on that, so a note gives rev-vdW-DF2's value with shared crowding where it differs. Each cycle has its own list of steps, whose choice can change a carbon-bearing precursor's growth hundreds of times, and decide whether there is any. A full layer can jam, since a step's products need their whole size in it, which can give a false lack of growth. Growth can be very sensitive to those sizes: making one residue 7% smaller cut one cycle's a hundredfold, and giving fragments that differ only in H their own sizes, in place of one, moved some onsets by over 200 K, in several functionals alike. Growth counts as the film's where it's near its composition, the precursor doesn't go on depositing with its residues, and no one foreign solid stays favoured, with over one atom a nm² of its foreign elements on the face, through all the doses (in unlimited growth, the precursor's) of the last cycle, or of most of the last ones where they swing. One usually is after some dose, so a real film may be impure. Growth doesn't count as self-limited where a longer dose of the precursor, or of a co-reactant with Al or Zn, was found to raise the deposit steeply, to several layers. All four functionals put every checked deposition from a halide, a carbonyl or RuO4 too far uphill, by about half of its enthalpy's mean size, so a lack of growth, or etching, may be false even where they agree. This model missed our pass mark against published processes (70% of each outcome right, and temperatures within 50 K, better than guessing their median and 75% in order). So did an earlier version, whose cases guided its changes. It ran at its own doses, on flat faces, and is fitted to no case, but wasn't built blind to any. Growth counted, self-limited or not, at any temperature that the paper tried, unless one foreign solid stayed favoured. The figures are rev-vdW-DF2's. Its new cases are too few for a pass. Of 6 processes that grew the metal, it grew it in 3, but all of those are just old cases with one more dose. In 6 that grew an oxide or a nitride, it grew no metal, but nothing else either. For 7 precursors, its temperatures of decomposition were a mean 219 K from the published ones (42% of the absolute temperature; +162 K with its sign), or 120 K (23%; +40 K) if their carbon can become graphite, against 85 K for guessing their median. Many of the published ones are only upper bounds, and one is disputed. On the old cases, which are no test of the changes, it grew the metal in 19 of the 24 that did (RPBE in 4, and rev-vdW-DF2 in 2 if every adsorbate crowds every other), and wrongly in 3 of the 11 that didn't. It was off by 78 K (16%; +58 K) in 18 lowest reported temperatures of growth, against 47 K for guessing, and by 267 K (50%; +255 K) in 8 of decomposition, or 126 K (24%; +37 K) with graphite, against 86 K. Temperatures outside 50 to 650 °C count as those ends, and without graphite 9 of the 15 precursors didn't decompose below 650 °C. Most of the processes that grew the metal burn the ligands of Ru, Rh or Ir, and none confirms the model's growth from a chloride, or of a silicide or an aluminide. The model also missed our pass mark on published processes for Co, Cu, Ni, Pt, W and four nitrides, with no silicide or aluminide among them. They were listed beforehand, but the model was then changed after runs on closely related cycles, and a few weren't calculated. In rev-vdW-DF2 it grew the metal in 13 of 15 that did (7 if every adsorbate crowds every other, and 4 in RPBE), though two of those were only a Cu precursor's own decomposition. The count stayed at 13 until more of nitrogen's steps were added, which made it 14, but that came after these results had been seen, so the gain is no test. It grew the metal in just 2 of 12 more that had been set aside as poorer tests. It grew a conducting nitride in 2 of 10 that did, and only from 450 °C. Of 28 that gave an oxide, another nitride or nothing, it wrongly grew the conductor in 11 (4 with that crowding), and nothing in 14. With O₂ or O₃ as the only co-reactant, all 12 processes of Co, Cu, Ni and W really gave oxides, but it gave the metal in 7. It was off by a mean 122 K (23% of the absolute temperature; +89 K with its sign) in 11 lowest reported temperatures of growth, most of all on the nitrides, against 79 K for guessing their median. In 11 temperatures of decomposition, many only bounds and none on Cu or Ni, it was off by 264 K (51%; +264 K), or 135 K (26%; +84 K) with graphite, against 66 K. Those figures count as 650 °C the 2 that didn't grow below that, and the 7 that didn't decompose (1 with graphite)."], "members": [{"member": "Ru(C6H6)(chd)", "note": "Any metal from the precursor by itself grows at this compound face's rates, though it would soon cover the face, so such growth may be false. The precursor's carbon has no sink in the model's main runs, so any that stays shuts the face, and limits the growth by assumption. A lack of deposition by the precursor alone, or a window's upper end, is therefore no sign that it's stable. In the other limit, if its carbon can also become graphite with no barrier, which may be too easy, the precursor alone first goes on depositing at 425 °C in rev-vdW-DF2. Only bare C atoms and chains become graphite, so any other fragments can jam the face, and delay that by over 100 K.", "rev-vdW-DF2": 0.0, "r²SCAN+rVV10": 0.0, "optB88-vdW": 0.0, "RPBE": 0.0}, {"member": "Ru(CO)5", "note": "Any metal from the precursor by itself grows at this compound face's rates, though it would soon cover the face, so such growth may be false. The precursor's carbon has no sink in the model's main runs, so any that stays shuts the face, and limits the growth by assumption. A lack of deposition by the precursor alone, or a window's upper end, is therefore no sign that it's stable. In the other limit, if its carbon can also become graphite with no barrier, which may be too easy, the precursor alone first goes on depositing at 100 °C in rev-vdW-DF2. Only bare C atoms and chains become graphite, so any other fragments can jam the face, and delay that by over 100 K.", "rev-vdW-DF2": 0.0, "r²SCAN+rVV10": 0.0, "optB88-vdW": 0.0, "RPBE": 0.0}, {"member": "Ru(EtCp)2", "note": "Any metal from the precursor by itself grows at this compound face's rates, though it would soon cover the face, so such growth may be false. The precursor's carbon has no sink in the model's main runs, so any that stays shuts the face, and limits the growth by assumption. A lack of deposition by the precursor alone, or a window's upper end, is therefore no sign that it's stable. In the other limit, if its carbon can also become graphite with no barrier, which may be too easy, the precursor alone first goes on depositing at 400 °C in rev-vdW-DF2. Only bare C atoms and chains become graphite, so any other fragments can jam the face, and delay that by over 100 K.", "rev-vdW-DF2": 0.0, "r²SCAN+rVV10": 0.0, "optB88-vdW": 0.0, "RPBE": 0.0}, {"member": "Ru(Me-amd)2(CO)2", "note": "Any metal from the precursor by itself grows at this compound face's rates, though it would soon cover the face, so such growth may be false. The precursor's carbon has no sink in the model's main runs, so any that stays shuts the face, and limits the growth by assumption. A lack of deposition by the precursor alone, or a window's upper end, is therefore no sign that it's stable. In the other limit, if its carbon can also become graphite with no barrier, which may be too easy, the precursor alone first goes on depositing at 425 °C in rev-vdW-DF2. Only bare C atoms and chains become graphite, so any other fragments can jam the face, and delay that by over 100 K. Near or below the simulated amounts of N*, DFT's layers rebuild the face or react, so their saturation is unsure, and a real face may go on reacting.", "rev-vdW-DF2": 0.0, "r²SCAN+rVV10": 0.0, "optB88-vdW": 0.0, "RPBE": 0.0}, {"member": "Ru(acac)2(CO)2", "note": "The precursor's carbon has no sink in the model's main runs, so any that stays shuts the face, and limits the growth by assumption. A lack of deposition by the precursor alone, or a window's upper end, is therefore no sign that it's stable. In the other limit, if its carbon can also become graphite with no barrier, which may be too easy, the precursor alone still stops up to 650 °C in rev-vdW-DF2. Other residues, or fragments that don't reach bare C, can still shut the face, so that is no sign of stability either. Near or below the simulated amounts of O*, DFT's layers rebuild the face or react, so their saturation is unsure, and a real face may go on reacting.", "rev-vdW-DF2": 0.0, "r²SCAN+rVV10": 0.0, "optB88-vdW": 0.0, "RPBE": 0.0}, {"member": "Ru(acac)3", "note": "The precursor's carbon has no sink in the model's main runs, so any that stays shuts the face, and limits the growth by assumption. A lack of deposition by the precursor alone, or a window's upper end, is therefore no sign that it's stable. In the other limit, if its carbon can also become graphite with no barrier, which may be too easy, the precursor alone still stops up to 650 °C in rev-vdW-DF2. Other residues, or fragments that don't reach bare C, can still shut the face, so that is no sign of stability either. Near or below the simulated amounts of O*, DFT's layers rebuild the face or react, so their saturation is unsure, and a real face may go on reacting.", "rev-vdW-DF2": 0.0, "r²SCAN+rVV10": 0.0, "optB88-vdW": 0.0, "RPBE": 0.0}, {"member": "Ru(chd)(CO)3", "note": "Any metal from the precursor by itself grows at this compound face's rates, though it would soon cover the face, so such growth may be false. The precursor's carbon has no sink in the model's main runs, so any that stays shuts the face, and limits the growth by assumption. A lack of deposition by the precursor alone, or a window's upper end, is therefore no sign that it's stable. In the other limit, if its carbon can also become graphite with no barrier, which may be too easy, the precursor alone first goes on depositing at 400 °C in rev-vdW-DF2. Only bare C atoms and chains become graphite, so any other fragments can jam the face, and delay that by over 100 K.", "rev-vdW-DF2": 0.0, "r²SCAN+rVV10": 0.0, "optB88-vdW": 0.0, "RPBE": 0.0}, {"member": "Ru(dmbd)(CO)3", "note": "Any metal from the precursor by itself grows at this compound face's rates, though it would soon cover the face, so such growth may be false. The precursor's carbon has no sink in the model's main runs, so any that stays shuts the face, and limits the growth by assumption. A lack of deposition by the precursor alone, or a window's upper end, is therefore no sign that it's stable. In the other limit, if its carbon can also become graphite with no barrier, which may be too easy, the precursor alone first goes on depositing at 375 °C in rev-vdW-DF2. Only bare C atoms and chains become graphite, so any other fragments can jam the face, and delay that by over 100 K.", "rev-vdW-DF2": 0.0, "r²SCAN+rVV10": 0.0, "optB88-vdW": 0.0, "RPBE": 0.0}, {"member": "Ru(tmm)(CO)3", "note": "The precursor's carbon has no sink in the model's main runs, so any that stays shuts the face, and limits the growth by assumption. A lack of deposition by the precursor alone, or a window's upper end, is therefore no sign that it's stable. Only bare C atoms and chains become graphite, so any other fragments can jam the face, and delay that by over 100 K.", "rev-vdW-DF2": 0.0, "r²SCAN+rVV10": 0.0, "optB88-vdW": 0.0, "RPBE": 0.0}, {"member": "Ru3(CO)12", "note": "At 100 to 150 °C in RPBE the deposit's ratio of Si to Ru is over an eighth off 1, so some or all of it is another silicide or the metal, though it counts as RuSi. Any metal from the precursor by itself grows at this compound face's rates, though it would soon cover the face, so such growth may be false. The precursor's carbon has no sink in the model's main runs, so any that stays shuts the face, and limits the growth by assumption. A lack of deposition by the precursor alone, or a window's upper end, is therefore no sign that it's stable. In the other limit, if its carbon can also become graphite with no barrier, which may be too easy, the precursor alone first goes on depositing at 100 °C in rev-vdW-DF2. Only bare C atoms and chains become graphite, so any other fragments can jam the face, and delay that by over 100 K.", "rev-vdW-DF2": 0.0, "r²SCAN+rVV10": 0.0, "optB88-vdW": 0.0, "RPBE": 0.0}, {"member": "RuCl4", "note": "Any metal from the precursor by itself grows at this compound face's rates, though it would soon cover the face, so such growth may be false. RuCl3 (which is assumed to be as volatile as RuI3) leaves as fast as its vapour pressure in the model allows at 400 to 600 °C in rev-vdW-DF2; 375 to 600 °C in r²SCAN+rVV10; 425 to 625 °C in optB88-vdW. That rate is an upper bound, and the pressure can be several powers of ten off, so any etching, onset or end of growth there is unsure. Each functional takes free RuCl4 at its own lowest spin, with 0 unpaired electrons in rev-vdW-DF2, but 4 in r²SCAN+rVV10. On the face they all began from rev-vdW-DF2's spin, so one that favours another may bind it too weakly, by up to several tenths of an eV. At 50 °C in rev-vdW-DF2 the cycles don't settle, but swing, and their mean is given. Such swings need the model's uniform layer, and may not be real. Whether the film grows up to 400 °C in rev-vdW-DF2 is reversed if a metal atom can join or leave the film with one halogen, as at a kink. In rev-vdW-DF2 at 250 to 400 °C a dose converts or removes nearly all of the main solid in the one layer within reach, so with a deeper reach it might go on.", "rev-vdW-DF2": 0.0, "r²SCAN+rVV10": 0.0, "optB88-vdW": 0.0, "RPBE": 0.0}, {"member": "RuCp2", "note": "Any metal from the precursor by itself grows at this compound face's rates, though it would soon cover the face, so such growth may be false. The precursor's carbon has no sink in the model's main runs, so any that stays shuts the face, and limits the growth by assumption. A lack of deposition by the precursor alone, or a window's upper end, is therefore no sign that it's stable. In the other limit, if its carbon can also become graphite with no barrier, which may be too easy, the precursor alone first goes on depositing at 350 °C in rev-vdW-DF2. Only bare C atoms and chains become graphite, so any other fragments can jam the face, and delay that by over 100 K.", "rev-vdW-DF2": 0.0, "r²SCAN+rVV10": 0.0, "optB88-vdW": 0.0, "RPBE": 0.0}, {"member": "RuF5", "note": "With shared crowding, 0 K. At 125 °C in r²SCAN+rVV10 the deposit's ratio of Si to Ru is over an eighth off 1, so some or all of it is another silicide or the metal, though it counts as RuSi. RuF4 (which is assumed to be as volatile as RhF4) leaves as fast as its vapour pressure in the model allows at 100 °C in rev-vdW-DF2; 175 °C in r²SCAN+rVV10; 150 to 200 °C in optB88-vdW. That rate is an upper bound, and the pressure can be several powers of ten off, so any etching, onset or end of growth there is unsure. In rev-vdW-DF2 at 100 to 400 °C a dose converts or removes nearly all of the main solid in the one layer within reach, so with a deeper reach it might go on. Near or below the simulated amounts of F*, DFT's layers rebuild the face or react, so their saturation is unsure, and a real face may go on reacting.", "optB88-vdW": 0.0, "RPBE": 0.0}, {"member": "RuH2(PF3)4", "note": "Any metal from the precursor by itself grows at this compound face's rates, though it would soon cover the face, so such growth may be false. Growth counts as self-limited at 575 °C in rev-vdW-DF2, though it's unlimited at a lower temperature. Only thresholds tell the two apart, so it may still rise in step with the dose.", "rev-vdW-DF2": 0.0, "r²SCAN+rVV10": 0.0, "optB88-vdW": 0.0, "RPBE": 0.0}, {"member": "[RuCl2(CO)3]2", "note": "Any metal from the precursor by itself grows at this compound face's rates, though it would soon cover the face, so such growth may be false. The precursor's carbon has no sink in the model's main runs, so any that stays shuts the face, and limits the growth by assumption. A lack of deposition by the precursor alone, or a window's upper end, is therefore no sign that it's stable. In the other limit, if its carbon can also become graphite with no barrier, which may be too easy, the precursor alone first goes on depositing at 300 °C in rev-vdW-DF2. Only bare C atoms and chains become graphite, so any other fragments can jam the face, and delay that by over 100 K. RuCl3 (which is assumed to be as volatile as RuI3) leaves as fast as its vapour pressure in the model allows at 400 to 525 °C in rev-vdW-DF2; 350 to 550 °C in r²SCAN+rVV10; 425 to 550 °C in optB88-vdW. That rate is an upper bound, and the pressure can be several powers of ten off, so any etching, onset or end of growth there is unsure. At 50 °C in RPBE the cycles don't settle, but swing, and their mean is given. Such swings need the model's uniform layer, and may not be real. In rev-vdW-DF2 at 175 to 400 °C a dose converts or removes nearly all of the main solid in the one layer within reach, so with a deeper reach it might go on.", "rev-vdW-DF2": 0.0, "r²SCAN+rVV10": 0.0, "optB88-vdW": 0.0, "RPBE": 0.0}]}]}